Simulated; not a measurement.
{"series": "Reactions with BH3 in the gas: exchange of ligands, by its B–H, at a precursor's hfac", "what_changes": "the precursor, which may be a fragment of one or the product of its earlier exchanges, and may never have been made", "about": "These values are gathered from the members' own records, and the series may have further members that aren't given here. A pair of members is compared in the methods that have both. The methods disagree on it if two put it in opposite orders, each by more than any stated margin, and it's otherwise too close to tell if one is within that margin. Signs are counted likewise. A percentage is null where the mean size is within the margin. Agreement between methods doesn't show that they're right.", "quantities": [{"quantity": "the reaction's enthalpy at 298 K, in kJ/mol", "methods_and_checks": ["Single points in def2-TZVPD in PySCF, on ωB97X-D3(BJ) structures (or in a few cases ωB97X-V's) that the learned potential OrbMol-v2 proposed, with harmonic thermal terms. Each is one reaction of free molecules in the gas, which was listed by rule, and the pair may react faster in another way. Against measurements on small molecules, ωB97M-V missed three of our five marks. Its reaction enthalpies are off by 7 kJ/mol on average (8%) in 27 cases with no transition metal, which passed, and by 20 (24%) in 14 with one, which missed. Its 16 rates of abstraction are off threefold on average, which passed. Its 12 other rates are off twentyfold, and their changes between like cases by 106%, which missed. The worst are its only two of transition metals: Ti(NMe2)4 with NH3 is ten million times too slow, for no known reason, and Fe(CO)4 with H2, which changes spin, 20,000 times too fast. Its 20 activation energies are off by 7 kJ/mol (42%), which missed. In that order CCSD(T), which lacks that Ti case, is off by 6%, 16%, elevenfold, eightfold and 21%. Four more cases have no calculated rate. Nearly all the rates are of silanes and germanes, and none is of Mo, W, Ru, Rh or Ir, nor of an exchange between centres, a silylation, an addition to an oxo or a transfer of O."], "members": [{"member": "Cu(hfac)(cod) + BH3 → CuH(cod) + BH2OC(CF3)(CHC(CF3)(O)) (cod is 1,5-cyclooctadiene, C8H12) (hfac is hexafluoroacetylacetonate, C5HO2F6)", "ωB97M-V": 29.1, "PW6B95-D3(BJ)": 24.4, "PBE0-D3(BJ)": 24.9, "r²SCAN-D4": 38.1}, {"member": "Cu(hfac)(vtms) + BH3 → CuH(vtms) + BH2OC(CF3)(CHC(CF3)(O)) (vtms is vinyltrimethylsilane, SiC5H12) (hfac is hexafluoroacetylacetonate, C5HO2F6)", "note": "Its own record has doubts.", "ωB97M-V": 21.2, "PW6B95-D3(BJ)": 17.9, "PBE0-D3(BJ)": 19.1, "r²SCAN-D4": 32.4}, {"member": "Ir(hfac)(CO)2 + BH3 → IrH(CO)2 + BH2OC(CF3)(CHC(CF3)(O)) (hfac is hexafluoroacetylacetonate, C5HO2F6)", "note": "Its own record has doubts.", "ωB97M-V": 32.2, "PW6B95-D3(BJ)": 23.0, "PBE0-D3(BJ)": 23.6, "r²SCAN-D4": 33.7}, {"member": "Rh(hfac)(CO)2 + BH3 → RhH(CO)2 + BH2OC(CF3)(CHC(CF3)(O)) (hfac is hexafluoroacetylacetonate, C5HO2F6)", "note": "Its own record has doubts.", "ωB97M-V": 3.8, "PW6B95-D3(BJ)": -2.9, "PBE0-D3(BJ)": -3.1, "r²SCAN-D4": 14.8}], "agreement": {"margin": 4.0, "all methods": {"on_each_member's_sign": {"agree": 3, "disagree": 0, "too_close_to_tell": 1}, "on_each_pair's_order": {"agree": 4, "disagree": 0, "too_close_to_tell": 2}}, "PW6B95-D3(BJ) against ωB97M-V": {"on_each_member's_sign": {"agree": 3, "disagree": 0, "too_close_to_tell": 1}, "on_each_pair's_order": {"agree": 5, "disagree": 0, "too_close_to_tell": 1}, "mean_difference": -5.98, "mean_absolute_difference_as_percent_of_the_mean_size": 27.7, "mean_absolute_difference_in_changes_between_members_as_percent_of_their_mean_size": 21.2}, "PBE0-D3(BJ) against ωB97M-V": {"on_each_member's_sign": {"agree": 3, "disagree": 0, "too_close_to_tell": 1}, "on_each_pair's_order": {"agree": 5, "disagree": 0, "too_close_to_tell": 1}, "mean_difference": -5.45, "mean_absolute_difference_as_percent_of_the_mean_size": 25.3, "mean_absolute_difference_in_changes_between_members_as_percent_of_their_mean_size": 23.8}, "r²SCAN-D4 against ωB97M-V": {"on_each_member's_sign": {"agree": 3, "disagree": 0, "too_close_to_tell": 1}, "on_each_pair's_order": {"agree": 4, "disagree": 0, "too_close_to_tell": 2}, "mean_difference": 8.18, "mean_absolute_difference_as_percent_of_the_mean_size": 37.9, "mean_absolute_difference_in_changes_between_members_as_percent_of_their_mean_size": 33.4}}}, {"quantity": "the enthalpy of the fastest path's highest saddle over the free reactants at 298 K, in kJ/mol", "methods_and_checks": ["Single points in def2-TZVPD in PySCF, on ωB97X-D3(BJ) structures (or in a few cases ωB97X-V's) that the learned potential OrbMol-v2 proposed, with harmonic thermal terms. Each is one reaction of free molecules in the gas, which was listed by rule, and the pair may react faster in another way. Against measurements on small molecules, ωB97M-V missed three of our five marks. Its reaction enthalpies are off by 7 kJ/mol on average (8%) in 27 cases with no transition metal, which passed, and by 20 (24%) in 14 with one, which missed. Its 16 rates of abstraction are off threefold on average, which passed. Its 12 other rates are off twentyfold, and their changes between like cases by 106%, which missed. The worst are its only two of transition metals: Ti(NMe2)4 with NH3 is ten million times too slow, for no known reason, and Fe(CO)4 with H2, which changes spin, 20,000 times too fast. Its 20 activation energies are off by 7 kJ/mol (42%), which missed. In that order CCSD(T), which lacks that Ti case, is off by 6%, 16%, elevenfold, eightfold and 21%. Four more cases have no calculated rate. Nearly all the rates are of silanes and germanes, and none is of Mo, W, Ru, Rh or Ir, nor of an exchange between centres, a silylation, an addition to an oxo or a transfer of O."], "members": [{"member": "Cu(hfac)(cod) + BH3 → CuH(cod) + BH2OC(CF3)(CHC(CF3)(O)) (cod is 1,5-cyclooctadiene, C8H12) (hfac is hexafluoroacetylacetonate, C5HO2F6)", "ωB97M-V": 71.5, "PW6B95-D3(BJ)": 72.6, "PBE0-D3(BJ)": 77.3, "r²SCAN-D4": 84.1}, {"member": "Cu(hfac)(vtms) + BH3 → CuH(vtms) + BH2OC(CF3)(CHC(CF3)(O)) (vtms is vinyltrimethylsilane, SiC5H12) (hfac is hexafluoroacetylacetonate, C5HO2F6)", "note": "Its own record has doubts.", "ωB97M-V": -54.1, "PW6B95-D3(BJ)": -59.3, "PBE0-D3(BJ)": -64.0, "r²SCAN-D4": -48.3}, {"member": "Ir(hfac)(CO)2 + BH3 → IrH(CO)2 + BH2OC(CF3)(CHC(CF3)(O)) (hfac is hexafluoroacetylacetonate, C5HO2F6)", "note": "Its own record has doubts.", "ωB97M-V": -0.5, "PW6B95-D3(BJ)": 2.2, "PBE0-D3(BJ)": -0.7, "r²SCAN-D4": -0.6}, {"member": "Rh(hfac)(CO)2 + BH3 → RhH(CO)2 + BH2OC(CF3)(CHC(CF3)(O)) (hfac is hexafluoroacetylacetonate, C5HO2F6)", "note": "Its own record has doubts.", "ωB97M-V": -31.1, "PW6B95-D3(BJ)": -34.7, "PBE0-D3(BJ)": -40.9, "r²SCAN-D4": -41.7}], "agreement": {"margin": 4.0, "all methods": {"on_each_member's_sign": {"agree": 3, "disagree": 0, "too_close_to_tell": 1}, "on_each_pair's_order": {"agree": 6, "disagree": 0}}, "PW6B95-D3(BJ) against ωB97M-V": {"on_each_member's_sign": {"agree": 3, "disagree": 0, "too_close_to_tell": 1}, "on_each_pair's_order": {"agree": 6, "disagree": 0}, "mean_difference": -1.25, "mean_absolute_difference_as_percent_of_the_mean_size": 8.0, "mean_absolute_difference_in_changes_between_members_as_percent_of_their_mean_size": 7.0}, "PBE0-D3(BJ) against ωB97M-V": {"on_each_member's_sign": {"agree": 3, "disagree": 0, "too_close_to_tell": 1}, "on_each_pair's_order": {"agree": 6, "disagree": 0}, "mean_difference": -3.52, "mean_absolute_difference_as_percent_of_the_mean_size": 16.3, "mean_absolute_difference_in_changes_between_members_as_percent_of_their_mean_size": 13.9}, "r²SCAN-D4 against ωB97M-V": {"on_each_member's_sign": {"agree": 3, "disagree": 0, "too_close_to_tell": 1}, "on_each_pair's_order": {"agree": 6, "disagree": 0}, "mean_difference": 1.92, "mean_absolute_difference_as_percent_of_the_mean_size": 18.5, "mean_absolute_difference_in_changes_between_members_as_percent_of_their_mean_size": 18.5}}}]}